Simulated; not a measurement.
{"material": "HfO2 with B on 18.8% of the cation sites and compensating vacancies on 4.69% of the O sites, stress-free", "wanted": "its permittivity, stiffness and piezoelectric constants", "series": ["HfO2 with 6 X on cation sites and 3 anion vacancies, in a cell of 32 formula units, stress-free: the element X changes", "HfO2 with 2n B on cation sites and n anion vacancies, in a cell of 32 formula units, stress-free: the number n changes"], "method": "Plane-wave PAW DFT, at 0 K, in a neutral periodic cell of 32 formula units, Hf26B6O61, with a smooth cutoff centred at 570 eV. Structures were searched with the learned potential PET-MAD, and relaxed on the forces of r²SCAN+rVV10. The cations are in one fixed quasi-random arrangement. Vacancies and guest anions are on the lowest sites that a search of each stress-free phase found. The search for the tetragonal phase leans against forms in which Hf and Zr lose their eighth bond, so such a form can lie lower. The cell's edges are relaxed and its angles held, but for the monoclinic one.", "phases": {"polar orthorhombic (Pca2₁)": {"not_found": "It relaxed to a structure nearer to the Pbcn phase. It ended 0.54 Å rms from the pure Pbcn phase, with 16 atoms over 0.7 Å from its sites, and 45% of the way to the tetragonal phase."}, "tetragonal (P4₂/nmc)": {"not_found": "It distorted past our own limits for counting it as that phase. It ended 0.54 Å rms from the pure tetragonal phase, with 15 atoms over 0.7 Å from its sites, and 22% of the way to the polar phase."}, "monoclinic (P2₁/c)": {"not_found": "It distorted past our own limits for counting it as that phase. It ended 0.39 Å rms from the pure monoclinic phase, with 6 atoms over 0.7 Å from its sites, and 17% of the way to the polar phase."}}, "run_times": ["one phase's search with PET-MAD, and its r²SCAN+rVV10 relaxations, 6 runs (93 atoms): 1,960 to 8,901 s each on 8 vCPUs (AMD EPYC)."]}